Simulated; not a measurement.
{"material": "R-3m Y₂C(0001) on F-43m ZnTe(110)", "family": "metals on semiconductors and insulators", "design": {"substrate": "ZnTe", "film": "Y2C", "fit": 1}, "method": "One abrupt interface between two stoichiometric slabs in vacuum, at 0 K, with the film strained to the substrate. Indices are on the axes of each space group's standard setting. Each crystal was relaxed beforehand in r²SCAN+rVV10 in VASP. The learned potential PET-MAD ranked its faces and endings, and with D3 chose the arrangement, and but for magnetic metals and some other magnets set the film's thinning and inner displacements and each slab's far face, which DFT holds as they are. r²SCAN+rVV10 in our DFT code (PAW, 480 eV, dipole correction) relaxed up to 6 Å on each side of the interface, and the same atoms of each slab alone, for up to three pairs of endings. The values are those of the pair with the highest work of separation less the cost of its two cuts, which is the potential's less what the bare slabs gain in DFT. Band edges are those of the unstrained bulk crystals in HSE06, plus any spin–orbit shift from r²SCAN in VASP, lined up by the atoms' potentials in each slab's middle, and followed to the interface along any field there.", "check_against_measurements": {"summary": "The barriers were compared with published measurements on 249 pairs, whatever face was measured and with a pair's two barriers related by its measured gap, and were 0.45 eV off for electrons and 0.53 for holes (root mean square), with the largest misses on wide gaps. Their differences between two substrates under one metal beat predicting none, though for electrons only narrowly without the gaps of over 5 eV, but those between two metals on one substrate didn't: they were 0.44 eV off against 0.38, though 70% of those measured at 0.2 eV or more had the right sign. The works were compared with those of 62 pairs, mostly from liquid drops on ceramics or glass and then raised by 28% (the median by which the solid metals' calculated surface energies exceed their liquids' measured surface tensions), and were 0.76 J/m² too high on average, most of all on nitrides, SiC and diamond, and their differences were worse than predicting none (1.04 against 0.54 J/m²). The dipole is unchecked. Where two metals' barriers were calculated to differ by 0.65 eV or more, the measured difference was typically a third of that, so a ranking of metals is the calculation's, and may not hold in real contacts. The 25 electron barriers that were calculated at 0.6 eV or less, with 1.5 eV or more for holes, were 0.5 eV too low on average. About a fifth of the library was added after this comparison: most of its magnets, ordered alloys and semimetals, every crystal of over 24 atoms, and those with Pr, Nd or a noble gas. Eleven electron barriers with those metals, seven of them Cr's, were then 0.77 eV off, or 0.43 without Cr on BN, which was 2.2 eV too low. Three more were stopped unfinished.", "properties": {"electron barrier": {"bar": "missed, with an error in a change of substrate of 0.63 eV, against a bar of 0.40 and 1.31 for predicting no change", "least_change_taken_as_resolved": "0.65 eV"}, "hole barrier": {"bar": "missed, with an error in a change of substrate of 0.80 eV, against a bar of 0.40 and 1.71 for predicting no change", "least_change_taken_as_resolved": "0.8 eV"}}, "failed": {"a barrier's change between two metals on one substrate": "an error of 0.44 eV, against a bar of 0.40 and 0.38 for predicting no change", "work of separation": "an error in a change of 1.04 J/m², against a bar of 0.45 and 0.54 for predicting no change"}}, "known_limit": "Against measurements of liquid metals on crystals with a gap, this method's works of separation did worse than predicting no change. They are those of ideal, clean faces, and can be many times the measured ones, above all on diamond, SiC and nitrides. Our DFT code often warns that a k-mesh, which is shifted off Γ, lacks the crystal's symmetry. For 107 bulk crystals with that warning, the HSE06 gaps were within 0.1 eV of VASP's. Its effect on the slabs is untested.", "warnings": ["Nothing tests how far the two crystals would react in time, or whether this interface could be grown. Other faces, endings or oxygen contents can give very different values."], "caution": "Some of these results are doubtful; see the notes after them.", "substrate": {"formula": "ZnTe", "space_group": "F-43m", "lattice_lengths_A": [6.085, 6.085, 6.085], "face": "(110)", "cells_in_the_ending": 1, "outer_planes_before_relaxing": "ZnTe, ZnTe at 2.2 Å", "on_the_relaxed_bare_face": "each element's outermost atom lies at a depth of 0.0 Å for Te and 0.7 Å for Zn", "hse06_gap_eV": 2.03, "r2scan_rvv10_gap_without_spin_orbit_coupling_eV": 1.83, "spin_orbit_coupling_included": true, "bare_ionisation_energy_eV": 5.37, "bare_electron_affinity_eV": 3.34}, "film": {"formula": "Y2C", "space_group": "R-3m", "lattice_lengths_A": [3.61, 3.61, 18.305], "face": "(0001)", "cells_in_the_ending": 1, "outer_planes_before_relaxing": "Y, C at 1.3 Å, Y at 2.7 Å", "on_the_relaxed_bare_face": "each element's outermost atom lies at a depth of 0.0 Å for Y and 1.3 Å for C", "note": "The lattice lengths are the unstrained crystal's, and the bare levels the strained film's.", "bare_work_function_eV": 4.08}, "fit": "12 cells of Y₂C(0001) on 5 of ZnTe(110), with [2-1-10] along [1-11], in 130.9 Å² and 162 atoms; the film is strained by −0.7% and −2.7% in the plane and +1.4% along its normal", "values": {"electron_barrier_eV": 1.02, "hole_barrier_eV": 1.02, "work_of_separation_J_per_m2": 1.8, "shortest_distance_across_A": 2.9, "interface_dipole_eV": -0.27}, "standard_errors": {}, "definitions": {"electron_barrier_eV": "The substrate's conduction edge less the Fermi level.", "hole_barrier_eV": "The Fermi level less the substrate's valence edge.", "work_of_separation_J_per_m2": "The energy to part the interface into two relaxed slabs, with the film still strained.", "shortest_distance_across_A": "The shortest distance between an atom of the substrate and one of the film.", "interface_dipole_eV": "How far joining raises the film's levels against the substrate's, from where a common vacuum level puts them."}, "search": ["the learned potential PET-MAD, with D3's dispersion, relaxed 32 placings, and has a work of separation of 1.70 J/m² for this one", "ZnTe ends, before relaxing and in one cell of its face, in ZnTe, ZnTe at 2.2 Å", "Y₂C ends, before relaxing and in one cell of its face, in Y, C at 1.3 Å, Y at 2.7 Å"], "other_endings": [], "bonding": "shortest distance across 2.90 Å (Y–Te, the film's atom first); contacts within 1.17 times their covalent radii and 0.7 Å of both atoms' shortest: Y–Te 9.9 per nm² at 2.90–3.64 Å, Y–Zn 11.5 per nm² at 2.94–3.44 Å", "structure": {"cell_A": [[-8.606, 6.085, 0.0], [-4.303, -12.171, 0.0], [0.0, 0.0, 43.2]], "symbols": "Zn Te Zn Te Zn Te Zn Te Zn Te Zn Te Zn Te Zn Te Zn Te Zn Te Zn Te Zn Te Zn Te Zn Te Zn Te Zn Te Zn Te Zn Te Zn Te Zn Te Zn Te Zn Te Zn Te Zn Te Zn Te Zn Te Zn Te Zn Te Zn Te Zn Te Zn Te Zn Te Zn Te Zn Te Zn Te Zn Te Zn Te Zn Te Zn Te Zn Te Zn Te Zn Te Zn Te Zn Te Zn Te Y C Y Y C Y Y C Y Y C Y Y C Y Y C Y Y C Y Y C Y Y C Y Y C Y Y C Y Y C Y Y C Y Y C Y Y C Y Y C Y Y C Y Y C Y Y C Y Y C Y Y C Y Y C Y Y C Y Y C Y", "substrate_atoms": 90, "positions_from_the_learned_potential_A": [[-8.61, -6.55, 7.89], [-6.46, -1.69, 7.17], [-6.46, -3.03, 9.43], [-8.61, -4.56, 9.53], [-8.61, -0.01, 11.68], [-6.45, -1.54, 11.64], [-6.45, -3.04, 13.8], [-8.61, -4.56, 13.8], [-8.61, -6.09, 15.95], [-6.45, -1.52, 15.95], [-6.45, -3.04, 18.1], [-8.61, -4.56, 18.1], [-8.61, -6.07, 20.25], [-6.5, -1.49, 20.23], [-6.39, -3.07, 22.26], [-8.61, -4.47, 22.36], [-8.19, -5.61, 24.7], [-6.23, -2.03, 24.72], [-8.61, -0.47, 7.89], [-6.46, 4.4, 7.17], [-6.46, 3.06, 9.43], [-8.61, 1.53, 9.53], [-8.61, 6.07, 11.68], [-6.45, 4.55, 11.64], [-6.45, 3.04, 13.8], [-8.61, 1.52, 13.8], [-8.61, -0.0, 15.95], [-10.76, -7.61, 15.95], [-6.45, 3.04, 18.1], [-8.61, 1.52, 18.1], [-8.61, 0.1, 20.3], [-10.73, -7.61, 20.24], [-6.43, 3.1, 22.4], [-8.57, 1.52, 22.56], [-8.4, 0.02, 24.82], [-10.56, -7.45, 24.59], [-4.31, -6.55, 7.89], [-2.15, -1.69, 7.17], [-2.15, -3.03, 9.43], [-4.31, -4.56, 9.53], [-4.3, -0.01, 11.68], [-2.15, -1.54, 11.64], [-2.15, -3.04, 13.8], [-4.3, -4.56, 13.8], [-4.3, -6.09, 15.95], [-2.15, -1.52, 15.95], [-2.15, -3.04, 18.1], [-4.3, -4.56, 18.1], [-4.3, -6.09, 20.24], [-2.15, -1.58, 20.31], [-2.13, -3.01, 22.57], [-4.28, -4.6, 22.41], [-5.46, -5.42, 24.7], [-1.95, -1.31, 24.67], [-4.31, -0.47, 7.89], [-6.46, -7.77, 7.17], [-6.46, -9.11, 9.43], [-4.31, 1.53, 9.53], [-8.61, -6.1, 11.68], [-6.45, -7.62, 11.64], [-6.45, -9.13, 13.8], [-4.3, 1.52, 13.8], [-4.3, -0.0, 15.95], [-6.45, -7.61, 15.95], [-6.45, -9.13, 18.1], [-4.3, 1.52, 18.1], [-4.31, -0.09, 20.16], [-6.46, -7.6, 20.31], [-6.44, -9.37, 22.24], [-4.39, 1.45, 22.26], [-5.12, 1.02, 24.77], [-6.41, -8.95, 24.83], [-8.61, 5.62, 7.89], [-10.76, -1.69, 7.17], [-10.76, -3.03, 9.43], [-4.31, -10.64, 9.53], [-4.3, -6.1, 11.68], [-10.76, -1.54, 11.64], [-10.76, -3.04, 13.8], [-4.3, -10.65, 13.8], [0.0, 0.0, 15.95], [-10.76, -1.52, 15.95], [-10.76, -3.04, 18.1], [-4.3, -10.65, 18.1], [-8.59, 5.99, 20.15], [-10.72, -1.46, 20.24], [-10.81, -2.94, 22.39], [-4.2, -10.7, 22.22], [-12.5, -5.37, 24.71], [-11.11, -1.52, 24.66], [-3.11, 1.14, 36.03], [-6.21, -9.34, 34.71], [-8.25, -9.17, 33.32], [-6.16, -9.27, 29.74], [-8.2, -9.12, 28.45], [-3.03, 1.19, 27.01], [-3.46, -2.41, 36.03], [-2.27, -0.72, 34.71], [-4.3, -0.55, 33.32], [-2.24, -0.64, 29.77], [-4.28, -0.49, 28.43], [-3.52, -2.34, 27.07], [-3.82, -5.96, 36.03], [-2.62, -4.27, 34.71], [-4.66, -4.1, 33.32], [-2.62, -4.19, 29.81], [-4.64, -4.05, 28.46], [-3.77, -5.92, 27.12], [-4.18, -9.51, 36.03], [-2.98, -7.82, 34.71], [-5.02, -7.65, 33.32], [-2.95, -7.75, 29.79], [-4.98, -7.54, 28.42], [-4.13, -9.4, 26.99], [-8.84, 5.2, 36.03], [-11.95, -5.28, 34.71], [-5.38, -11.2, 33.32], [-11.94, -5.2, 29.78], [-5.34, -11.13, 28.4], [-8.77, 5.22, 27.1], [-9.2, 1.65, 36.03], [-8.0, 3.34, 34.71], [-1.43, -2.58, 33.32], [-8.0, 3.42, 29.85], [-1.45, -2.52, 28.47], [-9.18, 1.74, 27.15], [-9.56, -1.9, 36.03], [-8.36, -0.21, 34.71], [-10.4, -0.04, 33.32], [-8.34, -0.14, 29.88], [-10.34, 0.05, 28.45], [-9.45, -1.82, 27.13], [-9.92, -5.45, 36.03], [-8.72, -3.76, 34.71], [-10.76, -3.59, 33.32], [-8.73, -3.7, 29.85], [-10.73, -3.51, 28.43], [-9.97, -5.42, 27.12], [-5.97, 3.17, 36.03], [-9.08, -7.31, 34.71], [-11.12, -7.14, 33.32], [-9.06, -7.28, 29.84], [-11.08, -7.11, 28.5], [-5.91, 3.14, 27.14], [-6.33, -0.38, 36.03], [-5.13, 1.31, 34.71], [-7.17, 1.48, 33.32], [-5.07, 1.36, 29.82], [-7.19, 1.57, 28.54], [-6.37, -0.29, 27.16], [-6.69, -3.93, 36.03], [-5.49, -2.24, 34.71], [-7.53, -2.07, 33.32], [-5.46, -2.18, 29.82], [-7.5, -2.03, 28.56], [-6.71, -3.92, 27.13], [-7.05, -7.48, 36.03], [-5.85, -5.79, 34.71], [-7.89, -5.62, 33.32], [-5.83, -5.72, 29.84], [-7.91, -5.56, 28.58], [-7.05, -7.3, 27.12]], "relaxed_positions_A": [[-8.61, -6.55, 7.89], [-6.46, -1.69, 7.17], [-6.46, -3.03, 9.43], [-8.61, -4.56, 9.53], [-8.61, -0.01, 11.68], [-6.45, -1.54, 11.64], [-6.45, -3.04, 13.8], [-8.61, -4.56, 13.8], [-8.61, -6.09, 15.95], [-6.45, -1.52, 15.95], [-6.45, -3.04, 18.1], [-8.61, -4.56, 18.1], [-8.61, -6.08, 20.26], [-6.5, -1.49, 20.21], [-6.39, -3.09, 22.25], [-8.6, -4.49, 22.36], [-8.18, -5.55, 24.75], [-6.24, -2.02, 24.72], [-8.61, -0.47, 7.89], [-6.46, 4.4, 7.17], [-6.46, 3.06, 9.43], [-8.61, 1.53, 9.53], [-8.61, 6.07, 11.68], [-6.45, 4.55, 11.64], [-6.45, 3.04, 13.8], [-8.61, 1.52, 13.8], [-8.61, 0.0, 15.95], [-10.76, -7.61, 15.95], [-6.45, 3.04, 18.1], [-8.61, 1.52, 18.1], [-8.61, 0.08, 20.3], [-10.73, -7.63, 20.24], [-6.43, 3.07, 22.4], [-8.57, 1.5, 22.53], [-8.26, 0.1, 24.84], [-10.55, -7.45, 24.59], [-4.31, -6.55, 7.89], [-2.15, -1.69, 7.17], [-2.15, -3.03, 9.43], [-4.31, -4.56, 9.53], [-4.3, -0.01, 11.68], [-2.15, -1.54, 11.64], [-2.15, -3.04, 13.8], [-4.3, -4.56, 13.8], [-4.3, -6.09, 15.95], [-2.15, -1.52, 15.95], [-2.15, -3.04, 18.1], [-4.3, -4.56, 18.1], [-4.3, -6.1, 20.25], [-2.15, -1.59, 20.31], [-2.14, -3.05, 22.54], [-4.29, -4.63, 22.43], [-5.49, -5.48, 24.74], [-1.9, -1.47, 24.69], [-4.31, -0.47, 7.89], [-6.46, -7.77, 7.17], [-6.46, -9.11, 9.43], [-4.31, 1.53, 9.53], [-8.61, -6.1, 11.68], [-6.45, -7.62, 11.64], [-6.45, -9.13, 13.8], [-4.3, 1.52, 13.8], [-4.3, 0.0, 15.95], [-6.45, -7.61, 15.95], [-6.45, -9.13, 18.1], [-4.3, 1.52, 18.1], [-4.31, -0.09, 20.17], [-6.46, -7.62, 20.3], [-6.44, -9.39, 22.25], [-4.38, 1.41, 22.29], [-5.18, 1.02, 24.8], [-6.45, -8.88, 24.83], [-8.61, 5.62, 7.89], [-10.76, -1.69, 7.17], [-10.76, -3.03, 9.43], [-4.31, -10.64, 9.53], [-4.3, -6.1, 11.68], [-10.76, -1.54, 11.64], [-10.76, -3.04, 13.8], [-4.3, -10.65, 13.8], [0.0, 0.0, 15.95], [-10.76, -1.52, 15.95], [-10.76, -3.04, 18.1], [-4.3, -10.65, 18.1], [-8.59, 5.99, 20.17], [-10.73, -1.48, 20.24], [-10.8, -2.95, 22.41], [-4.2, -10.72, 22.24], [-12.45, -5.33, 24.76], [-11.12, -1.48, 24.65], [-3.06, 1.23, 35.98], [-6.16, -9.25, 34.65], [-8.2, -9.08, 33.27], [-6.18, -9.24, 29.78], [-8.21, -9.11, 28.46], [-3.05, 1.24, 27.06], [-3.42, -2.32, 35.98], [-2.22, -0.63, 34.65], [-4.26, -0.46, 33.27], [-2.25, -0.61, 29.81], [-4.27, -0.46, 28.45], [-3.52, -2.3, 27.13], [-3.78, -5.87, 35.98], [-2.58, -4.18, 34.65], [-4.62, -4.01, 33.27], [-2.63, -4.17, 29.83], [-4.65, -4.04, 28.45], [-3.78, -5.9, 27.16], [-4.14, -9.42, 35.98], [-2.94, -7.73, 34.65], [-4.97, -7.56, 33.27], [-2.96, -7.74, 29.81], [-4.99, -7.53, 28.44], [-4.15, -9.39, 27.03], [-8.8, 5.28, 35.98], [-11.9, -5.2, 34.65], [-5.33, -11.11, 33.27], [-11.95, -5.18, 29.82], [-5.35, -11.11, 28.42], [-8.78, 5.25, 27.15], [-9.16, 1.73, 35.98], [-7.96, 3.42, 34.65], [-1.39, -2.49, 33.27], [-8.01, 3.44, 29.87], [-1.44, -2.48, 28.5], [-9.19, 1.76, 27.17], [-9.51, -1.81, 35.98], [-8.32, -0.13, 34.65], [-10.35, 0.04, 33.27], [-8.35, -0.12, 29.9], [-10.36, 0.06, 28.45], [-9.46, -1.79, 27.14], [-9.87, -5.36, 35.98], [-8.67, -3.67, 34.65], [-10.71, -3.51, 33.27], [-8.74, -3.68, 29.86], [-10.74, -3.49, 28.42], [-9.98, -5.41, 27.14], [-5.93, 3.26, 35.98], [-9.03, -7.22, 34.65], [-11.07, -7.06, 33.27], [-9.07, -7.25, 29.87], [-11.08, -7.08, 28.51], [-5.93, 3.17, 27.18], [-6.29, -0.29, 35.98], [-5.09, 1.4, 34.65], [-7.13, 1.56, 33.27], [-5.09, 1.38, 29.85], [-7.19, 1.6, 28.53], [-6.37, -0.28, 27.2], [-6.65, -3.84, 35.98], [-5.45, -2.15, 34.65], [-7.48, -1.99, 33.27], [-5.48, -2.17, 29.86], [-7.5, -2.0, 28.55], [-6.71, -3.9, 27.16], [-7.0, -7.39, 35.98], [-5.8, -5.7, 34.65], [-7.84, -5.54, 33.27], [-5.84, -5.7, 29.87], [-7.92, -5.53, 28.59], [-7.07, -7.29, 27.17]], "largest_force_eV_per_A": 0.062}, "notes_on_the_results": {"warnings": ["The joined cell has rearranged, moving an atom of Zn in ZnTe by 1.4 Å, and another search could end elsewhere.", "The crystals have begun to react or mix, and the values include that. These atoms have lost at least half of their shortest bonds to their own crystal, and are bonded to the other: 1 Zn of ZnTe (from Te to Y) and 1 Te of ZnTe (from Zn to Y)."]}, "run_times": ["structure search with the learned potential PET-MAD and D3 (162 atoms): 359 s on 16 vCPUs (AMD EPYC).", "r²SCAN+rVV10 potentials and edges of a bulk crystal in our DFT code (2 atoms): 4 s on 16 vCPUs (AMD EPYC).", "HSE06 band edges of a bulk crystal in our DFT code (2 atoms): 26 s on 16 vCPUs (Intel Xeon).", "r²SCAN+rVV10 relaxation of a slab in our DFT code, 2 runs (90 to 162 atoms): 87 to 728 s each on 16 vCPUs (Intel Xeon).", "r²SCAN+rVV10 single point of a slab in our DFT code (162 atoms): 487 s on 60 vCPUs (Intel Xeon).", "r²SCAN+rVV10 single point of a slab in our DFT code (90 atoms): 229 s on 16 vCPUs (Intel Xeon).", "r²SCAN+rVV10 relaxation of a slab in our DFT code (72 atoms): 257 s on 16 vCPUs (Intel Xeon).", "r²SCAN+rVV10 single point of a slab in our DFT code (72 atoms): 204 s on 16 vCPUs (Intel Xeon)."]}